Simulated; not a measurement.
{"material": "Cmc2₁ WP₂(010) on F-43m InAs(100)", "family": "metals on semiconductors and insulators", "design": {"substrate": "InAs", "film": "WP2", "fit": 1}, "method": "One abrupt interface between two stoichiometric slabs in vacuum, at 0 K, with the film strained to the substrate. Indices are on the axes of each space group's standard setting. Each crystal was relaxed beforehand in r²SCAN+rVV10 in VASP. The learned potential PET-MAD ranked its faces and endings, and with D3 chose the arrangement, and but for magnetic metals and some other magnets set the film's thinning and inner displacements and each slab's far face, which DFT holds as they are. r²SCAN+rVV10 in our DFT code (PAW, 480 eV, dipole correction) relaxed up to 6 Å on each side of the interface, and the same atoms of each slab alone, for up to three pairs of endings. The values are those of the pair with the highest work of separation less the cost of its two cuts, which is the potential's less what the bare slabs gain in DFT. Band edges are those of the unstrained bulk crystals in HSE06, plus any spin–orbit shift from r²SCAN in VASP, lined up by the atoms' potentials in each slab's middle, and followed to the interface along any field there.", "check_against_measurements": {"summary": "The barriers were compared with published measurements on 249 pairs, whatever face was measured and with a pair's two barriers related by its measured gap, and were 0.45 eV off for electrons and 0.53 for holes (root mean square), with the largest misses on wide gaps. Their differences between two substrates under one metal beat predicting none, though for electrons only narrowly without the gaps of over 5 eV, but those between two metals on one substrate didn't: they were 0.44 eV off against 0.38, though 70% of those measured at 0.2 eV or more had the right sign. The works were compared with those of 62 pairs, mostly from liquid drops on ceramics or glass and then raised by 28% (the median by which the solid metals' calculated surface energies exceed their liquids' measured surface tensions), and were 0.76 J/m² too high on average, most of all on nitrides, SiC and diamond, and their differences were worse than predicting none (1.04 against 0.54 J/m²). The dipole is unchecked. Where two metals' barriers were calculated to differ by 0.65 eV or more, the measured difference was typically a third of that, so a ranking of metals is the calculation's, and may not hold in real contacts. The 25 electron barriers that were calculated at 0.6 eV or less, with 1.5 eV or more for holes, were 0.5 eV too low on average. About a fifth of the library was added after this comparison: most of its magnets, ordered alloys and semimetals, every crystal of over 24 atoms, and those with Pr, Nd or a noble gas. Eleven electron barriers with those metals, seven of them Cr's, were then 0.77 eV off, or 0.43 without Cr on BN, which was 2.2 eV too low. Three more were stopped unfinished.", "properties": {"electron barrier": {"bar": "missed, with an error in a change of substrate of 0.63 eV, against a bar of 0.40 and 1.31 for predicting no change", "least_change_taken_as_resolved": "0.65 eV"}, "hole barrier": {"bar": "missed, with an error in a change of substrate of 0.80 eV, against a bar of 0.40 and 1.71 for predicting no change", "least_change_taken_as_resolved": "0.8 eV"}}, "failed": {"a barrier's change between two metals on one substrate": "an error of 0.44 eV, against a bar of 0.40 and 0.38 for predicting no change", "work of separation": "an error in a change of 1.04 J/m², against a bar of 0.45 and 0.54 for predicting no change"}}, "known_limit": "Against measurements of liquid metals on crystals with a gap, this method's works of separation did worse than predicting no change. They are those of ideal, clean faces, and can be many times the measured ones, above all on diamond, SiC and nitrides. Our DFT code often warns that a k-mesh, which is shifted off Γ, lacks the crystal's symmetry. For 107 bulk crystals with that warning, the HSE06 gaps were within 0.1 eV of VASP's. Its effect on the slabs is untested.", "warnings": ["Nothing tests how far the two crystals would react in time, or whether this interface could be grown. Other faces, endings or oxygen contents can give very different values."], "caution": "Some of these results are doubtful; see the notes after them.", "substrate": {"formula": "InAs", "space_group": "F-43m", "lattice_lengths_A": [6.088, 6.088, 6.088], "face": "(100)", "cells_in_the_ending": 2, "outer_planes_before_relaxing": "As, In₂ at 1.5 Å", "on_the_relaxed_bare_face": "each element's outermost atom lies at a depth of 0.0 Å for As and 1.4 Å for In", "hse06_gap_eV": 0.29, "r2scan_rvv10_gap_without_spin_orbit_coupling_eV": 0.12, "spin_orbit_coupling_included": true, "bare_ionisation_energy_eV": 5.42, "bare_electron_affinity_eV": 5.13}, "film": {"formula": "WP2", "space_group": "Cmc2_1", "lattice_lengths_A": [3.172, 11.144, 4.972], "face": "(010)", "cells_in_the_ending": 1, "outer_planes_before_relaxing": "P, WP at 1.3 Å", "on_the_relaxed_bare_face": "each element's outermost atom lies at a depth of 0.0 Å for P and 1.3 Å for W", "note": "The lattice lengths are the unstrained crystal's, and the bare levels the strained film's.", "bare_work_function_eV": 4.99}, "fit": "7 cells of WP₂(010) on 6 of InAs(100), with [10-1] along [001], in 111.2 Å² and 222 atoms; the film is strained by +3.2% and −2.5% in the plane and +0.0% along its normal", "values": {"electron_barrier_eV": -0.16, "hole_barrier_eV": 0.45, "work_of_separation_J_per_m2": 1.24, "shortest_distance_across_A": 2.26, "interface_dipole_eV": 0.03}, "standard_errors": {"electron_barrier_eV": 0.16, "hole_barrier_eV": 0.16, "interface_dipole_eV": 0.16}, "definitions": {"electron_barrier_eV": "The substrate's conduction edge less the Fermi level.", "hole_barrier_eV": "The Fermi level less the substrate's valence edge.", "work_of_separation_J_per_m2": "The energy to part the interface into two relaxed slabs, with the film still strained.", "shortest_distance_across_A": "The shortest distance between an atom of the substrate and one of the film.", "interface_dipole_eV": "How far joining raises the film's levels against the substrate's, from where a common vacuum level puts them.", "standard_errors": "Rough allowances for tied endings, a field in a slab, charge in r²SCAN's bands or a semimetal's gap on the k-mesh. They aren't statistical, and leave out the method's own error."}, "search": ["the learned potential PET-MAD, with D3's dispersion, relaxed 32 placings of 2 pairs of endings, and has a work of separation of 1.26 J/m² for this one", "InAs(100) is made neutral by a partly filled outer plane, and ends, before relaxing and in 2 cells of its face, in As, In₂ at 1.5 Å", "WP₂ ends, before relaxing and in one cell of its face, in P, WP at 1.3 Å"], "other_endings": ["in the same DFT with InAs ending in In, As₂ at 1.5 Å, which ranks 0.15 J/m² behind: electron barrier −0.16 eV, hole barrier 0.45 eV, dipole +0.66 eV and work of separation 0.74 J/m², with a bare ionisation energy of 4.78 eV for InAs and P–As nearest across (its joined cell's furthest atom, of In, moved 1.55 Å; less sure, for charge in r²SCAN's own bands, a negative barrier, a rearranged joined cell and a rearranged bare slab)"], "bonding": "shortest distance across 2.26 Å (P–As, the film's atom first); contacts within 1.17 times their covalent radii and 0.7 Å of both atoms' shortest: P–As 1.8 per nm² at 2.26–2.48 Å, W–As 1.8 per nm² at 2.59–2.69 Å, P–In 3.6 per nm² at 2.66–2.73 Å, W–In 1.8 per nm² at 3.02–3.18 Å", "structure": {"cell_A": [[4.305, 4.305, 0.0], [-12.914, 12.914, 0.0], [0.0, 0.0, 56.0]], "symbols": "As In In As As In In As As In In As As In In As As In In As As In In As As In In As As In In As As In In As As In In As As In In As As In In As As In In As As In In As As In In As As In In As As In In As As In In As As In In As As In In As As In In As As In In As As In In As As In In As P W P P W P P W P P W P P W P P W P P W P P W P P W P P W P P W P P W P P W P P W P P W P P W P P W P P W P P W P P W P P W P P W P P W P P W P P W P P W P P W P P W P P W P P W P P W P P W P P W P P W P P W P P W P P W P P W P P W P P W P P W P P W P", "substrate_atoms": 96, "positions_from_the_learned_potential_A": [[2.15, 4.31, 7.41], [-2.15, 6.96, 9.32], [2.15, 5.95, 9.34], [0.0, 2.16, 10.78], [-0.01, 6.46, 10.78], [-12.89, 12.92, 12.33], [-0.02, 4.31, 12.33], [2.15, 4.3, 13.84], [-2.15, 4.3, 13.84], [2.15, 2.15, 15.36], [-2.15, 2.15, 15.36], [-0.0, 2.15, 16.88], [0.0, 6.46, 16.88], [-0.0, 8.61, 18.4], [-0.0, 4.3, 18.4], [2.15, 4.3, 19.93], [-2.15, 4.3, 19.93], [2.15, 2.15, 21.45], [2.15, 6.46, 21.45], [-0.0, 2.15, 22.97], [0.0, 6.46, 22.97], [-0.0, 8.61, 24.49], [-0.0, 4.3, 24.49], [2.15, 4.3, 26.01], [-2.15, 4.3, 26.01], [-2.25, 6.43, 27.52], [2.09, 6.48, 27.48], [-0.07, 2.24, 28.98], [-0.07, 6.67, 28.96], [4.25, 4.34, 30.43], [-0.19, 4.53, 30.34], [-2.37, 3.94, 31.68], [-2.16, 8.61, 7.41], [-6.46, 11.27, 9.32], [-2.15, 10.25, 9.34], [-4.3, 6.46, 10.78], [-4.31, 10.77, 10.78], [-4.28, 4.31, 12.33], [-4.33, 8.61, 12.33], [-2.15, 8.61, 13.84], [-6.46, 8.61, 13.84], [-2.15, 6.46, 15.36], [-2.15, 10.76, 15.36], [-4.3, 6.46, 16.88], [-4.3, 10.76, 16.88], [-4.3, 12.91, 18.4], [-4.3, 8.61, 18.4], [-2.15, 8.61, 19.93], [-6.46, 8.61, 19.93], [-2.15, 6.46, 21.45], [-2.15, 10.76, 21.45], [-4.3, 6.46, 22.97], [-4.3, 10.76, 22.97], [-4.3, 12.91, 24.49], [-4.3, 8.61, 24.49], [-2.15, 8.61, 26.01], [-6.46, 8.61, 26.01], [-6.45, 10.74, 27.54], [-6.37, 6.47, 27.52], [-4.32, 6.38, 29.19], [-4.24, 10.54, 28.98], [-0.7, 8.6, 30.8], [-3.69, 8.51, 30.68], [-6.16, 8.75, 31.87], [-6.46, 12.92, 7.41], [2.15, 2.66, 9.32], [-6.46, 14.56, 9.34], [-8.61, 10.77, 10.78], [-8.61, 15.07, 10.78], [-8.59, 8.62, 12.33], [-8.63, 12.92, 12.33], [-6.46, 12.91, 13.84], [-10.76, 12.91, 13.84], [-6.46, 10.76, 15.36], [-10.76, 10.76, 15.36], [-8.61, 10.76, 16.88], [-8.61, 15.07, 16.88], [4.3, 4.3, 18.4], [-8.61, 12.91, 18.4], [-6.46, 12.91, 19.93], [-10.76, 12.91, 19.93], [-6.46, 10.76, 21.45], [-6.46, 15.07, 21.45], [-8.61, 10.76, 22.97], [-8.61, 15.07, 22.97], [4.3, 4.3, 24.49], [-8.61, 12.91, 24.49], [-6.46, 12.91, 26.01], [-10.76, 12.91, 26.01], [-10.75, 15.06, 27.54], [-10.7, 10.77, 27.5], [-8.6, 10.55, 29.12], [-8.51, 15.02, 29.04], [-4.09, 12.57, 30.54], [-8.61, 12.75, 30.53], [-10.76, 13.96, 31.36], [-8.34, 9.46, 48.59], [-5.86, 12.77, 47.2], [-4.78, 10.55, 47.24], [-8.48, 8.74, 45.47], [-6.49, 10.3, 45.3], [-4.62, 11.46, 44.08], [-6.75, 9.33, 42.97], [-4.36, 12.46, 41.79], [-3.29, 10.28, 41.52], [-6.98, 8.43, 39.97], [-8.05, 10.62, 39.7], [-3.06, 11.18, 38.52], [-8.3, 9.62, 37.4], [-5.88, 12.76, 36.19], [-4.81, 10.58, 35.97], [-8.49, 8.72, 34.3], [-6.46, 10.26, 34.11], [-4.68, 11.41, 32.91], [-5.27, 8.85, 48.59], [-7.09, 7.85, 47.2], [-1.71, 9.94, 47.24], [-5.41, 8.12, 45.47], [-3.41, 9.69, 45.3], [-5.85, 6.54, 44.08], [-3.67, 8.71, 42.97], [-5.59, 7.54, 41.79], [-4.52, 5.36, 41.52], [-3.91, 7.82, 39.97], [-4.97, 10.0, 39.7], [-4.29, 6.26, 38.52], [-5.23, 9.01, 37.4], [-7.11, 7.85, 36.21], [-1.71, 9.98, 35.99], [-5.35, 8.1, 34.45], [-3.39, 9.74, 34.22], [-5.95, 6.59, 32.99], [-2.19, 8.23, 48.59], [-4.02, 7.24, 47.2], [-2.94, 5.02, 47.24], [-2.33, 7.51, 45.47], [-4.64, 4.77, 45.3], [-2.78, 5.92, 44.08], [-0.6, 8.1, 42.97], [-2.51, 6.93, 41.79], [-1.45, 4.74, 41.52], [-0.83, 7.2, 39.97], [-1.9, 9.39, 39.7], [-1.22, 5.64, 38.52], [-2.14, 8.4, 37.4], [-3.98, 7.23, 36.22], [-2.98, 5.04, 35.98], [-2.27, 7.58, 34.28], [-4.66, 4.8, 34.2], [-2.85, 5.83, 32.92], [-0.35, 2.7, 48.59], [2.13, 6.01, 47.2], [3.21, 3.79, 47.24], [-0.49, 1.97, 45.47], [1.51, 3.54, 45.3], [3.37, 4.69, 44.08], [1.25, 2.56, 42.97], [-0.67, 1.39, 41.79], [-8.21, 16.42, 41.52], [1.01, 1.67, 39.97], [-0.05, 3.85, 39.7], [-12.29, 13.02, 38.52], [-0.33, 2.86, 37.4], [2.11, 6.01, 36.17], [3.16, 3.82, 36.05], [-0.49, 1.93, 34.23], [1.49, 3.5, 34.27], [3.3, 4.45, 32.92], [0.88, 7.62, 48.59], [-0.94, 6.62, 47.2], [0.14, 4.4, 47.24], [0.74, 6.89, 45.47], [-1.57, 4.15, 45.3], [0.3, 5.31, 44.08], [-1.83, 3.18, 42.97], [0.56, 6.31, 41.79], [1.63, 4.13, 41.52], [-2.06, 2.28, 39.97], [-3.13, 4.47, 39.7], [1.86, 5.03, 38.52], [-3.4, 3.46, 37.4], [-0.96, 6.62, 36.17], [0.1, 4.43, 35.99], [0.71, 6.86, 34.27], [-1.62, 4.12, 34.2], [0.28, 5.1, 32.92], [-10.19, 15.0, 48.59], [0.9, 1.09, 47.2], [-10.93, 11.78, 47.24], [-10.33, 14.27, 45.47], [-8.33, 15.84, 45.3], [-10.77, 12.69, 44.08], [-8.59, 14.86, 42.97], [-10.51, 13.69, 41.79], [-9.44, 11.51, 41.52], [-8.83, 13.97, 39.97], [3.02, 3.24, 39.7], [-9.21, 12.41, 38.52], [-10.17, 15.14, 37.43], [0.85, 1.08, 36.22], [-10.93, 11.81, 36.05], [-10.31, 14.25, 34.44], [-8.34, 15.83, 34.33], [-10.85, 12.59, 33.14], [-7.11, 14.38, 48.59], [-8.94, 13.39, 47.2], [-7.86, 11.17, 47.24], [-7.25, 13.66, 45.47], [-9.56, 10.92, 45.3], [-7.7, 12.07, 44.08], [-9.82, 9.94, 42.97], [-7.43, 13.08, 41.79], [-6.37, 10.89, 41.52], [-5.75, 13.35, 39.97], [-11.12, 11.23, 39.7], [-6.14, 11.79, 38.52], [-7.07, 14.53, 37.42], [-8.92, 13.37, 36.23], [-7.84, 11.18, 35.97], [-7.24, 13.66, 34.27], [-9.56, 10.92, 34.28], [-7.79, 11.96, 32.91]], "relaxed_positions_A": [[2.15, 4.31, 7.41], [-2.15, 6.96, 9.32], [2.15, 5.95, 9.34], [0.0, 2.16, 10.78], [-0.01, 6.46, 10.78], [-12.89, 12.92, 12.33], [-0.02, 4.31, 12.33], [2.15, 4.3, 13.84], [-2.15, 4.3, 13.84], [2.15, 2.15, 15.36], [-2.15, 2.15, 15.36], [0.0, 2.15, 16.88], [0.0, 6.46, 16.88], [0.0, 8.61, 18.4], [0.0, 4.3, 18.4], [2.15, 4.3, 19.93], [-2.15, 4.3, 19.93], [2.15, 2.15, 21.45], [2.15, 6.46, 21.45], [0.0, 2.15, 22.97], [0.0, 6.46, 22.97], [0.0, 8.61, 24.49], [0.0, 4.3, 24.49], [2.15, 4.3, 26.01], [-2.15, 4.3, 26.01], [-2.31, 6.45, 27.58], [2.01, 6.48, 27.49], [-0.04, 2.28, 28.8], [-0.13, 6.69, 29.03], [4.25, 4.47, 30.36], [-0.31, 4.46, 30.31], [-2.05, 3.18, 31.76], [-2.16, 8.61, 7.41], [-6.46, 11.27, 9.32], [-2.15, 10.25, 9.34], [-4.3, 6.46, 10.78], [-4.31, 10.77, 10.78], [-4.28, 4.31, 12.33], [-4.33, 8.61, 12.33], [-2.15, 8.61, 13.84], [-6.46, 8.61, 13.84], [-2.15, 6.46, 15.36], [-2.15, 10.76, 15.36], [-4.3, 6.46, 16.88], [-4.3, 10.76, 16.88], [-4.3, 12.91, 18.4], [-4.3, 8.61, 18.4], [-2.15, 8.61, 19.93], [-6.46, 8.61, 19.93], [-2.15, 6.46, 21.45], [-2.15, 10.76, 21.45], [-4.3, 6.46, 22.97], [-4.3, 10.76, 22.97], [-4.3, 12.91, 24.49], [-4.3, 8.61, 24.49], [-2.15, 8.61, 26.01], [-6.46, 8.61, 26.01], [-6.4, 10.73, 27.57], [-6.31, 6.47, 27.62], [-4.28, 6.45, 29.37], [-4.21, 10.45, 29.03], [-0.19, 8.55, 31.07], [-3.71, 8.61, 31.1], [-6.36, 8.84, 31.79], [-6.46, 12.92, 7.41], [2.15, 2.66, 9.32], [-6.46, 14.56, 9.34], [-8.61, 10.77, 10.78], [-8.61, 15.07, 10.78], [-8.59, 8.62, 12.33], [-8.63, 12.92, 12.33], [-6.46, 12.91, 13.84], [-10.76, 12.91, 13.84], [-6.46, 10.76, 15.36], [-10.76, 10.76, 15.36], [-8.61, 10.76, 16.88], [-8.61, 15.07, 16.88], [4.3, 4.3, 18.4], [-8.61, 12.91, 18.4], [-6.46, 12.91, 19.93], [-10.76, 12.91, 19.93], [-6.46, 10.76, 21.45], [-6.46, 15.07, 21.45], [-8.61, 10.76, 22.97], [-8.61, 15.07, 22.97], [4.3, 4.3, 24.49], [-8.61, 12.91, 24.49], [-6.46, 12.91, 26.01], [-10.76, 12.91, 26.01], [-10.69, 15.05, 27.5], [-10.68, 10.78, 27.49], [-8.62, 10.63, 29.11], [-8.5, 15.09, 29.02], [-4.22, 12.6, 30.46], [-8.6, 12.86, 30.51], [-10.78, 14.07, 31.35], [-8.36, 9.45, 48.54], [-5.88, 12.76, 47.15], [-4.8, 10.54, 47.19], [-8.5, 8.73, 45.41], [-6.5, 10.29, 45.25], [-4.64, 11.45, 44.03], [-6.76, 9.32, 42.92], [-4.37, 12.45, 41.74], [-3.31, 10.27, 41.47], [-7.0, 8.42, 39.91], [-8.07, 10.61, 39.64], [-3.08, 11.17, 38.46], [-8.34, 9.61, 37.35], [-5.92, 12.73, 36.14], [-4.82, 10.55, 35.88], [-8.54, 8.68, 34.3], [-6.53, 10.24, 34.08], [-4.77, 11.44, 32.85], [-5.28, 8.84, 48.54], [-7.11, 7.84, 47.15], [-1.72, 9.93, 47.19], [-5.42, 8.11, 45.41], [-3.43, 9.68, 45.25], [-5.87, 6.53, 44.03], [-3.69, 8.71, 42.92], [-5.6, 7.53, 41.74], [-4.54, 5.35, 41.47], [-3.93, 7.81, 39.91], [-4.99, 9.99, 39.64], [-4.31, 6.25, 38.46], [-5.26, 9.01, 37.35], [-7.13, 7.83, 36.15], [-1.74, 9.95, 35.87], [-5.39, 8.09, 34.38], [-3.43, 9.71, 34.07], [-5.97, 6.65, 32.9], [-2.21, 8.22, 48.54], [-4.03, 7.23, 47.15], [-2.95, 5.01, 47.19], [-2.35, 7.5, 45.41], [-4.66, 4.76, 45.25], [-2.79, 5.91, 44.03], [-0.62, 8.09, 42.92], [-2.53, 6.92, 41.74], [-1.46, 4.73, 41.47], [-0.85, 7.19, 39.91], [-1.92, 9.38, 39.64], [-1.24, 5.63, 38.46], [-2.17, 8.42, 37.33], [-4.03, 7.23, 36.17], [-3.01, 5.04, 35.86], [-2.34, 7.52, 34.23], [-4.65, 4.81, 34.03], [-2.7, 5.9, 32.81], [-0.36, 2.69, 48.54], [2.12, 6.0, 47.15], [3.2, 3.78, 47.19], [-0.5, 1.96, 45.41], [1.49, 3.53, 45.25], [3.36, 4.68, 44.03], [1.23, 2.56, 42.92], [-0.69, 1.38, 41.74], [-8.23, 16.42, 41.47], [0.99, 1.66, 39.91], [-0.07, 3.84, 39.64], [-12.3, 13.01, 38.46], [-0.34, 2.87, 37.34], [2.09, 5.99, 36.11], [3.14, 3.8, 35.95], [-0.5, 1.9, 34.27], [1.52, 3.52, 34.16], [3.34, 4.52, 32.88], [0.87, 7.61, 48.54], [-0.96, 6.61, 47.15], [0.12, 4.39, 47.19], [0.72, 6.88, 45.41], [-1.58, 4.14, 45.25], [0.28, 5.3, 44.03], [-1.85, 3.17, 42.92], [0.54, 6.3, 41.74], [1.61, 4.12, 41.47], [-2.08, 2.27, 39.91], [-3.15, 4.46, 39.64], [1.84, 5.02, 38.46], [-3.42, 3.49, 37.32], [-0.98, 6.62, 36.12], [0.11, 4.42, 35.9], [0.67, 6.87, 34.25], [-1.6, 4.1, 34.13], [0.26, 5.19, 32.87], [-10.2, 14.99, 48.54], [0.89, 1.08, 47.15], [-10.95, 11.77, 47.19], [-10.34, 14.26, 45.41], [-8.35, 15.83, 45.25], [-10.79, 12.68, 44.03], [-8.61, 14.86, 42.92], [-10.52, 13.68, 41.74], [-9.46, 11.5, 41.47], [-8.84, 13.96, 39.91], [3.0, 3.23, 39.64], [-9.23, 12.4, 38.46], [-10.18, 15.14, 37.38], [0.85, 1.06, 36.18], [-10.96, 11.78, 35.99], [-10.33, 14.26, 34.45], [-8.33, 15.82, 34.26], [-10.86, 12.66, 33.11], [-7.13, 14.37, 48.54], [-8.95, 13.38, 47.15], [-7.87, 11.16, 47.19], [-7.27, 13.65, 45.41], [-9.58, 10.91, 45.25], [-7.71, 12.06, 44.03], [-9.84, 9.94, 42.92], [-7.45, 13.07, 41.74], [-6.38, 10.88, 41.47], [-5.77, 13.34, 39.91], [-11.14, 11.22, 39.64], [-6.16, 11.78, 38.46], [-7.1, 14.52, 37.38], [-8.96, 13.34, 36.19], [-7.89, 11.15, 35.91], [-7.29, 13.61, 34.27], [-9.62, 10.9, 34.21], [-7.86, 11.97, 32.9]], "largest_force_eV_per_A": 0.011}, "notes_on_the_results": {"warnings": ["The slab of InAs carries a field, by which its levels are put 0.23 eV higher at the interface than in its middle. The values are less sure for that.", "InAs's bare levels, and so the dipole, are those of its partly filled plane, and may be far from a real surface's. So may the line-up, where the crystals hardly bond.", "r²SCAN all but closes InAs's gap, so its edges are less sure.", "A negative barrier's size isn't reliable, since the edges were corrected after the charge had settled, and the k-mesh misses the band's extremum. It means that there is little or no barrier, and that the other is about the gap.", "The joined cell has rearranged, moving an atom of As in InAs by 1.4 Å, and another search could end elsewhere.", "Alone, the slab of InAs has rearranged, moving an atom of As by 1.9 Å. Its bare levels are that slab's, and the work is measured against it."]}, "run_times": ["structure search with the learned potential PET-MAD and D3 (222 atoms): 308 s on 16 vCPUs (Intel Xeon).", "r²SCAN+rVV10 potentials and edges of a bulk crystal in our DFT code (2 atoms): 4 s on 16 vCPUs (AMD EPYC).", "HSE06 band edges of a bulk crystal in our DFT code (2 atoms): 6 s on 16 vCPUs (AMD EPYC).", "r²SCAN+rVV10 relaxation of a slab in our DFT code, 3 runs (222 atoms): 433 to 3,526 s each on 60 vCPUs (AMD EPYC, Intel Xeon).", "r²SCAN+rVV10 single point of a slab in our DFT code, 2 runs (222 atoms): 341 to 628 s each on 60 vCPUs (AMD EPYC, Intel Xeon).", "r²SCAN+rVV10 relaxation of a slab in our DFT code, 3 runs (96 to 126 atoms): 232 to 602 s each on 16 vCPUs (AMD EPYC, Intel Xeon).", "r²SCAN+rVV10 single point of a slab in our DFT code, 3 runs (96 to 126 atoms): 251 to 606 s each on 16 vCPUs (Intel Xeon)."]}